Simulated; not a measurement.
{"film": "amorphous In–Ga–Zn oxide (In:Ga:Zn = 1:2:1)", "defect": "one F in place of an O", "series": "F atoms in place of O in amorphous In–Ga–Zn oxide (In:Ga:Zn = 1:2:1), from site to site", "method": "Plane-wave PAW DFT in our DFT code, at the one k-point (¼, ¼, ¼) and at the film's own fixed lattice. r²SCAN found the structures, with the middle of a smooth cutoff at 330 eV in the searches and then at 540 eV. HSE06, DD-PBE0 and HISS are single points at those structures, at 510 eV. DD-PBE0 has 1/ε∞ = 0.287 of exact exchange, by the film's calculated ε∞, and HISS is a double range-separated hybrid. An even number of electrons was relaxed without spin, and then tested for a lower magnetic state in r²SCAN, but not in the hybrids. \"HSE06, relaxed\" is no single point, but has each structure converged again in HSE06. At each charge DFT relaxed starting structures about the site. Where a first round of those gave a form of the wanted sort, with an even number of electrons, a learned potential proposed more. The lowest form of that sort was taken, which needn't be the lowest in the cell. Where hops were searched, it then settled, step by step, into any lower minimum that it reaches with its charge kept, either over less than 0.2 eV or, if that minimum is no hop away, by a way no higher than its lowest hop. The film wasn't annealed about it. At +1 it's the ion F⁻ at the chosen O's site, or within 2.5 Å of it. At −1, r²SCAN searched for a form that traps two further electrons on metals, of which one lies within 4.2 Å of that site or of the ion. Where there is none, or the level (+1/−1) lies over the conduction edge, it's a shallow donor as far as this search shows, and any such trap is at most metastable. Its starts had the ion at or beside its site, so that form and level are for an ion that has had no time to diffuse away. Parting into a neutral vacancy and a distant ion is often lower, and is estimated apart, where both were calculated. That adds the vacancy's formation energy to that of the added ion that is its cell's lowest in r²SCAN, with no interaction or barrier. Charge 0 wasn't searched, since all three traps of one electron that we tested gave it to the band in a larger cell. A hop moves the defect by over 1.5 Å, or changes which anions are bonded to each other. It keeps its charge all the way, and in r²SCAN has a barrier back of at least 0.15 eV. Ways on which the charge leaves for a band weren't aimed at, and don't count. A move of under 2.5 Å counts only if the ion both loses a metal and gains one. Changing places with an O was hardly searched. A hop may only cross the void that it's in, and leaving that can take several times as much, so the lowest doesn't show how mobile it is. Its hops were aimed at places between the film's atoms. Most leave its own site vacant, though an O may move in. Those by way of a second vacancy, which may be far lower, weren't searched. A hop's barrier is r²SCAN's highest saddle over the start, with no zero-point energy or correction for images. Where it has several, those within 0.1 eV of that one were tested too, and some lower ones, as where its prefactor is large. Its rate adds the waiting time over any of them that lengthens the wait by a quarter or more in some method. An untested one may still be the slowest. A rate is along that one way, and counts no time in any minimum but the start. A hop's end may fall further. A single hop may be undone, so these aren't the activation energies of diffusion. Climbing-image nudged elastic bands (NEBs) ran towards the likeliest neighbouring minima. A saddle was sought at each hump, and any that converged was relaxed down both sides, until saddles, or NEBs with no hump, joined the two ends, or a few rounds had run. The lowest hops found are given, with each sort of end in turn. Rates are from harmonic transition-state theory with quantum modes and no thermal expansion, times Skodje and Truhlar's tunnelling factor for a parabolic barrier. A prefactor is one saddle's rate divided by exp(−barrier/kT), so it includes the zero-point energy, which the barrier leaves out. Every method's rate has r²SCAN's prefactor, in which any other mode within 15 cm⁻¹ of zero counts as 15. The modes are the whole cell's, at the lower cutoff. Structures and charges are r²SCAN's. A way that was still unjoined after a few rounds of NEBs was dropped, unless those put it under every joined hop, in which case more were run. In, Ga and Zn count as bonded to O, F or N within 2.65, 2.35 and 2.5 Å, and to Cl within 0.35 more. Two anions are bonded within 2.1 Å, or 2.3 with Cl. A metal's count of O leaves out an added O₂. Its bond to O is broken or made if it passes that length by 0.15 Å on both sides.", "film's_making": "The film is modelled by 8 cubic, periodic and stoichiometric cells of 171 atoms, with no surface and no hydrogen of their own. A learned potential cooled each from a melt, at 10 K/ps from 1,900 to 700 K, at no pressure. r²SCAN relaxed the cells to zero pressure, though a cube keeps a shear stress of about 1 GPa, and aged them: it put a vacancy (neutral, and +2) or a proton at each O, or a hydride beside each metal atom, relaxed, undid that and relaxed again, and kept any form that was over 0.04 eV lower with no O–O or metal–metal bond. A wider search can still find lower ones. A sputtered or ALD film isn't made so, and its structure may differ.", "known_errors": "At 14 sites of seven such defects in two compositions, r²SCAN's search was repeated with about twice the starts and paths. Two, of F and Cl in an O's place, found lower starts and hadn't ended. Of the others' 14 lowest barriers, eight stayed within 0.05 eV, and six fell, by 3 to 23%, so a lower hop is often missed. Converged again in cells four times as large, in r²SCAN at the lower cutoff, 13 barriers moved by 0.06 eV (root mean square; 4% of their mean), and one of them by about 20%. Another, which moves 26 atoms, didn't converge there. At the same structures, 94 r²SCAN barriers, none of them O₂'s, differed in VASP by 0.05 eV (root mean square; 4% of their mean), and the oxide ion's by 9%. Against the RPA at the same structures, 131 barriers of F, Cl, N₂ and the oxide ion differed by 8% in r²SCAN, 4% in HSE06, 5% in DD-PBE0 and 14% in HISS (root mean squares, over their mean of 1.3 eV). These defects' prefactors weren't tested, and nor was the harmonic approximation.", "lab_check": "We know of no measured barrier or rate that is surely this defect's, so these values are unchecked.", "cell": {"atoms": "In18 Ga36 Zn18 O99", "side_Å": 12.97, "film's_density_g/cm³": 5.66}, "site": "cell 4, site 139 (Ga3), an O that was chosen at random, apart from its cell's others", "charges": [{"charge": "+1", "start": {"it_is": "a fluoride ion", "its_anions": [{"atom": "F", "its_metals_(and_how_many_O_each_has)": "Ga at 1.88 Å (3 O), Ga at 1.91 Å (3 O)", "Bader_charge_e": -0.78}]}, "search": "18 relaxations at neighbouring places, 9 NEBs and 7 saddles, some of which may be the same", "hops": [{"hop": "F moves to another place", "its_move_Å": 2.07, "its_metals": {"kept": "none", "lost": "Ga2", "gained": "Zn2"}, "from_its_site_at_the_start_and_the_end_Å": [0.4, 2.2], "an_O_ends_within_1_Å_of_where_it_was": false, "saddles_on_the_way": 2, "film's_change": {"furthest_move": "F by 2.07 Å", "move_over_0.5_Å": "1 F, 2 Ga, 2 O and 2 Zn", "bonds_broken": "1 In–O and 2 Zn–O", "bonds_made": "1 In–O and 3 Ga–O"}, "saddle": {"its_unstable_mode_moves_most": "F", "its_anions": [{"atom": "F", "its_metals_(and_how_many_O_each_has)": "Zn at 2.12 Å (3 O), Zn at 2.13 Å (3 O)", "Bader_charge_e": -0.8}], "atoms_within_3.5_Å_of_the_moving_F_xyz": "F 0.00 0.00 0.00; Zn 0.35 -0.14 -2.08; Zn 1.63 0.51 1.27; Ga -2.14 -0.47 1.26; O -0.98 -0.54 2.61; O 1.69 2.33 0.56; O -0.87 1.27 -2.56; O 2.31 0.51 -2.00; O -2.43 -1.97 0.24; O 1.15 -2.43 1.68; O 3.24 -0.58 0.64", "imaginary_wavenumber_cm⁻¹": 106}, "end": {"it_is": "a fluoride ion", "its_anions": [{"atom": "F", "its_metals_(and_how_many_O_each_has)": "Zn at 1.99 Å (3 O), Zn at 2.00 Å (3 O)", "Bader_charge_e": -0.79}]}, "end_over_the_start_eV": {"r²SCAN": 1.0, "HSE06": 1.09, "DD-PBE0": 1.13, "HISS": 1.3, "HSE06, relaxed": 1.08}, "barrier_eV": {"r²SCAN": 1.21, "HSE06": 1.32, "DD-PBE0": 1.4, "HISS": 1.62, "HSE06, relaxed": 1.32}, "barrier's_range_across_methods": {"eV": 0.41, "percent_of_their_mean": 30}, "zero-point_change_eV": -0.1, "rates": {"100 °C": {"prefactor_THz": 150.0, "log10_of_the_rate_per_second": {"r²SCAN": -2.1, "HSE06": -3.7, "DD-PBE0": -4.8, "HISS": -7.7, "HSE06, relaxed": -3.7}, "range_in_decades": 5.6}, "250 °C": {"prefactor_THz": 100.0, "log10_of_the_rate_per_second": {"r²SCAN": 2.4, "HSE06": 1.2, "DD-PBE0": 0.5, "HISS": -1.6, "HSE06, relaxed": 1.3}, "range_in_decades": 4.0}, "400 °C": {"prefactor_THz": 83.0, "log10_of_the_rate_per_second": {"r²SCAN": 4.9, "HSE06": 4.0, "DD-PBE0": 3.4, "HISS": 1.8, "HSE06, relaxed": 4.0}, "range_in_decades": 3.1}}}], "barriers_of_the_other_hops_that_were_found,_in_r²SCAN_at_the_lower_cutoff_eV": [1.28, 1.97]}], "note_on_the_runs": "A run of rough relaxations has up to four, with the time of all and the steps of the longest.", "run_times": ["rough r²SCAN relaxations of a search, in our DFT code, 5 runs (171 atoms): 496 to 1,591 s each on 4 vCPUs (AMD EPYC, Intel Xeon).", "rough r²SCAN bands, with their saddles and descents, in our DFT code, 9 runs (171 atoms): 396 to 4,996 s each on 4 vCPUs (AMD EPYC, Intel Xeon).", "r²SCAN saddle search and single point, in our DFT code (171 atoms): 280 s on 8 vCPUs (AMD EPYC).", "single points in HSE06, DD-PBE0, HISS, with the search for lower states, in our DFT code, 2 runs (171 atoms): 688 to 1,388 s each on 16 vCPUs (AMD EPYC, Intel Xeon).", "HSE06 saddle search and single point, in our DFT code (171 atoms): 1,397 s on 16 vCPUs (Intel Xeon).", "r²SCAN relaxation and single point, in our DFT code (171 atoms): 225 s on 8 vCPUs (AMD EPYC).", "HSE06 relaxation and single point, in our DFT code (171 atoms): 671 s on 16 vCPUs (Intel Xeon).", "the whole cell's rough r²SCAN force constants, by finite differences, in our DFT code, 2 runs (171 atoms): 210 to 254 s each on one H100."]}